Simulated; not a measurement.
{"formula": "La2MoO6", "space_group": "C2/c", "property": "effective masses", "method": {"name": "r²SCAN without spin–orbit coupling or phonons, as the bare bands' conductivity masses, averaged over each edge's carriers at 300 K", "program": "The DFT code and BoltzTraP2 26.3.1"}, "notes": ["A carrier's mass is the harmonic mean over directions.", "The distance to the next band is the least at one k-point, among the states within 0.1 eV of the edge.", "Values are capped at 50 mₑ. A heavier mass is only rough, and the interpolation's noise can make it far too light.", "Coordinates of k are in the reciprocal axes of the conventional cell.", "The remaining notes are on the crystal's structure and ground state.", "The gap in r²SCAN is typically 20 to 30% too narrow, by our tests."], "caution": "Some of these results are doubtful; see the notes after them.", "values": {"electron_mass_mₑ": 8.8, "electron_masses_by_direction_mₑ": {"at 10° from c": 4.2, "at 10° from the normal to the bc plane": 16, "along b": 27}, "electron_density_of_states_mass_mₑ": 10, "effective_density_of_conduction_states_at_300_K_per_cm3": 8.1e+20, "conduction_bottom_at": "zone-boundary point k = (0.5, 0.5, −0.5)", "distance_to_the_next_conduction_band_eV": 0.0, "hole_mass_mₑ": 3.2, "hole_masses_by_direction_mₑ": {"along c": 1.1, "normal to the bc plane": "over 50", "along b": "over 50"}, "hole_density_of_states_mass_mₑ": 5.9, "effective_density_of_valence_states_at_300_K_per_cm3": 3.6e+20, "valence_top_at": "Γ", "distance_to_the_next_valence_band_eV": 0.27}, "structure": {"cell": {"a": 17.03, "b": 11.637, "c": 5.641, "beta": 107.99}, "sites": [["La", "4e", 0, 0.1132, 0.25], ["La", "4e", 0, 0.6324, 0.25], ["La", "8f", 0.1722, 0.1166, 0.8853], ["Mo", "8f", 0.1533, 0.3561, 0.4414], ["O", "8f", 0.0753, 0.2402, 0.5894], ["O", "8f", 0.0823, 0.4619, 0.4818], ["O", "8f", 0.0932, 0.0144, 0.0785], ["O", "8f", 0.1075, 0.2784, 0.1528], ["O", "8f", 0.2262, 0.2987, 0.7243], ["O", "8f", 0.2284, 0.4432, 0.3626]], "relaxed_in": "r²SCAN", "starting_structure": "a guess, made by putting other elements into another crystal's structure, and relaxing or resizing it with learned potentials"}, "ground_state": {"method": "r²SCAN", "program": "dft", "energy_above_hull_meV_per_atom": 0, "magnetic_order": "none"}, "notes_on_the_results": {"notes": ["Holes, whose edge lies at Γ: 1.08 mₑ along c, 100 normal to the bc plane and 140 along b, with a harmonic mean of 3.19. Their density-of-states mass, with all bands and valleys, is 5.89 mₑ. At the edge's own wavevector, the next band lies 0.36 eV lower. Among the states within 0.1 eV of the edge, that vertical distance falls to about 0.27 eV."], "on_the_method": {"known_error": "We have no test on bands as narrow as its electrons' and holes', whose masses depend strongly on the functional, and whose real carriers often hop as small polarons."}}, "run_times": {"this_property": ["r²SCAN single point with band energies, 5 runs (36 atoms, 24 k-points): from 25 s (bands at 37 k-points) to 2.4 min (bands at 320 k-points) on 16 vCPUs (AMD EPYC), summing to 8.2 min.", "BoltzTraP2, band interpolation and Boltzmann transport (36 atoms, 12 bands, 513 irreducible k-points): 6 s on 4 vCPUs (AMD EPYC).", "Together these used 2.2 vCPU-hours."]}}